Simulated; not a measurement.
{"formula": "Cm3AsS5Cl2", "space_group": "Cc", "property": "orbital make-up of the electronic states", "method": {"name": "r²SCAN, with Löwdin's projections of the states", "program": "our DFT code", "known_error": "In our tests on 61 crystals, our DFT code and VASP agreed within 0.05 eV on a centre and 1 point on a share nine times in ten, but another choice of orbitals often changes a share by 10 to 60% of itself, and typically moves a centre by 0.1 eV, or by 0.3 for an early metal's d and 0.7 for a metal's p."}, "notes": ["Our DFT code projects the states on free atoms' orbitals, made orthogonal by Löwdin's method, and our own script averages over energy, so counts and shares are approximate.", "A shell's centre is the mean energy of the middle 80% of its filled states, over all its element's atoms, and its marks are the means around their 10% and 90% points. Its count includes its share of the bonds, so a formally empty shell has one too.", "Energies are from the valence-band top, and states are counted down to −12 eV, or −17 for Cm 6d, As 4s, As 4p, S 3p and Cl 3p. A shell may have gaps between its marks, so its centre is a mean and needn't be a level. Weight in a distant band can pull a mark far out, and the centre too.", "In reality the 5f states of Cm are much changed by spin–orbit coupling and by correlation, which are left out, so their figures are only a rough guide.", "The shares of the highest filled and the lowest empty state are means over any states that are degenerate with them. Those within 0.3 eV can differ, since a flatter band nearby can outweigh that state.", "The rest of the states lies in shells that aren't named, such as most elements' outer s, or in no orbital, as between the atoms. Most metals' empty p shells aren't projected on, so their neighbours' counts and shares take in part of that weight.", "The d shell of Cm is wide enough to take in part of the neighbours' states, so its weight in the filled states can be too high.", "The remaining notes are on the crystal's structure and ground state.", "Nearly all the compounds of Cm from which the hull is built are copies of like elements' compounds, so a missing competing phase is likelier than usual.", "The gap in r²SCAN is typically 20 to 30% too narrow, by our tests.", "r²SCAN can choose the wrong magnetic order, or give one to a crystal that really has none."], "caution": "The crystal's structure or ground state is in some doubt; see the notes after the results.", "structure": {"cell": {"a": 21.849, "b": 6.846, "c": 6.957, "beta": 98.83}, "sites": [["Cm", "4a", 0, 0.2015, 0], ["Cm", "4a", 0.1535, 0.2064, 0.6497], ["Cm", "4a", 0.3005, 0.2086, 0.1328], ["As", "4a", 0.4543, 0.1896, 0.9406], ["S", "4a", 0.0315, 0.4262, 0.6675], ["S", "4a", 0.0737, 0.0545, 0.3294], ["S", "4a", 0.2296, 0.0561, 0.3936], ["S", "4a", 0.3858, 0.0547, 0.4699], ["S", "4a", 0.4194, 0.4186, 0.1327], ["Cl", "4a", 0.1617, 0.3968, 0.0119], ["Cl", "4a", 0.2864, 0.4011, 0.7704]], "relaxed_in": "r²SCAN", "starting_structure": "a guess, made by putting other elements into another crystal's structure, with its cell estimated from like compounds, by learned potentials and a fit to DFT's volumes"}, "values": {"filled_shells": {"Cm 6d": {"electrons_per_atom": 1.8, "centre_eV": null, "lower_mark_eV": null, "upper_mark_eV": -0.9}, "Cm 5f": {"electrons_per_atom": 7.1, "centre_eV": -2.37, "lower_mark_eV": -2.8, "upper_mark_eV": -1.6}, "As 4s": {"electrons_per_atom": 1.7, "centre_eV": -10.33, "lower_mark_eV": -14.6, "upper_mark_eV": -2.2}, "As 4p": {"electrons_per_atom": 2.7, "centre_eV": null, "lower_mark_eV": null, "upper_mark_eV": -1.3}, "S 3p": {"electrons_per_atom": 4.6, "centre_eV": -2.07, "lower_mark_eV": -4.4, "upper_mark_eV": -0.5}, "Cl 3p": {"electrons_per_atom": 5.4, "centre_eV": -2.89, "lower_mark_eV": -4.1, "upper_mark_eV": -1.4}}, "shares_within_0.3_eV_of_the_valence_band_top_percent": {"S 3p": 75, "Cm 5f": 7, "Cm 6d": 5, "As 4p": 4, "As 4s": 3, "Cl 3p": 3, "the rest": 3}, "shares_within_0.3_eV_of_the_conduction_band_bottom_percent": {"Cm 5f": 48, "As 4p": 14, "S 3p": 13, "Cm 6d": 13, "As 4s": 4, "the rest": 7}, "shares_of_the_highest_filled_state_percent": {"S 3p": 80, "Cm 5f": 6, "Cm 6d": 5, "Cl 3p": 4, "As 4s": 2, "As 4p": 1, "the rest": 2}, "shares_of_the_lowest_empty_state_percent": {"Cm 6d": 33, "S 3p": 19, "As 4p": 15, "Cm 5f": 12, "As 4s": 9, "Cl 3p": 1, "the rest": 12}, "other_spins_edge_below_the_valence_band_top_eV": 0.16, "other_spins_edge_above_the_conduction_band_bottom_eV": 0.01, "top_and_bottom_have_opposite_spins": false}, "ground_state": {"method": "r²SCAN", "program": "our DFT code", "energy_above_hull_meV_per_atom": 0, "magnetic_order": "ferrimagnetic", "kind_of_order_is_decided_in_this_method": false}, "notes_on_the_results": {"notes": ["Part of Cm 6d lies far down, among the s bands, which pull its lower mark down to −12.6 eV, and can pull its centre too, which comes out at −4.04 eV, so neither is given as a value.", "Part of As 4p lies far down, among the s bands, which pull its lower mark down to −12.2 eV, and can pull its centre too, which comes out at −4.67 eV, so neither is given as a value.", "The remaining notes are on the crystal's structure and ground state.", "The magnetic order is undecided, since the lowest states are too close to rank with confidence.", "The gap depends on the order: in r²SCAN and on the same k-points, another state, with opposed spins and no net moment, has a gap that is 0.09 eV wider."]}, "run_times": {"this_property": ["Our DFT code, r²SCAN single point with density of states (22 atoms, 4×4×4 k-mesh, 648-point k-mesh for the density of states, spin-polarised): 14 min on 16 vCPUs (Intel Xeon)."]}}